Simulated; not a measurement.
{"title": "Diffusion of Al through MoSi₂, as an interstitial", "series": ["Al in silicides, between the sites", "Guests in MoSi₂, between the sites"], "method": "Plane-wave PAW DFT in our DFT code, in a neutral periodic cell of the ideal crystal, of fixed size, at 0 K, with no zero-point energy or spin–orbit coupling. The learned potential PET-OMat-S 1.0 proposed starting structures, and gives none of the values. r²SCAN relaxed them with quicker settings: a 2×2×2 k-mesh, a smearing of 0.2 eV, coarser grids, larger cores for a host's late metals, and plane waves that fade out around 390 eV. r²SCAN's energies are single points at those structures, on a 5×5×5 mesh (interpolated from a coarser one) with that cutoff at 450 eV and a search for lower electronic and magnetic states, and are extrapolated from a smearing of 0.1 eV to none. PBEsol, RPBE and optB86b-vdW gave single points on the coarse mesh, with spin only where r²SCAN has moments and with those structures stretched to each one's own lattice, and take r²SCAN's correction for the mesh.", "search": "The potential found 7 forms and tried 78 paths between them. r²SCAN then made 10 relaxations, screened the saddles that could matter by single points, and made 6 climbing-image elastic bands, from bent starts. No saddle's vibrations were calculated. The search lets the guest push out a host atom that stays near, but adds no other defect to the ideal crystal. This is diffusion through the perfect lattice, while in a real film grain boundaries are often much faster.", "definitions": "The migration barrier is the highest saddle of the lowest path found on which the guest can travel without end, over the defect's lowest form. The highest saddle over the guest's own element is the solution energy plus the barrier. The guest comes from face-centred cubic Al. A relaxation volume is by how much the defect would swell the crystal at a fixed shape (which the bulk modulus also assumes), and directions are on the conventional cell's three axes.", "known_errors": "Interstitials' barriers in compounds haven't been checked against measurements. In tests, a final mesh 1.6 times as dense moved 9 barriers by 0.01 eV on average (0.4% of their size, and 0.03 eV at most), and 21 vacancies' formation energies by 0.03 eV on average (1.4% of their size, and 0.13 eV at most). Cells of twice the size moved 14 barriers by 0.09 eV on average (3.0% of their size, and 0.39 eV at most), and 12 vacancies' formation energies by 0.07 eV on average (2.3% of their size, and 0.29 eV at most). VASP in our DFT code's place moved 7 barriers by 0.01 eV on average (0.3% of their size, and 0.02 eV at most), and 4 vacancies' formation energies by 0.01 eV on average (0.3% of their size, and 0.02 eV at most). The search can miss a lower path or form. Of 53 routes that a test searched again, twice as hard and with other potentials, 4 ended with a saddle or a resting form over 0.1 eV lower, and 2 with one that much higher, by up to 23% of the barrier. ", "host": {"name": "MoSi₂", "structure": "tetragonal MoSi₂ type", "space_group": "I4/mmm (139)", "r²SCAN lattice constants, Å": [3.202, 3.202, 7.819], "r²SCAN bulk modulus, GPa": 219, "supercell": "192 sites, at least 15.01 Å from their images", "formation energy, eV per atom": {"r²SCAN": -0.47, "PBEsol": -0.6, "RPBE": -0.46, "optB86b-vdW": -0.46}, "r²SCAN mean Bader charges, e": {"Mo": 0.15, "Si": -0.08}, "r²SCAN chemical potentials, in eV from the pure elements'": {"Mo-rich": {"Mo": 0.0, "Si": -0.71}, "Si-rich": {"Mo": -1.41, "Si": 0.0}}}, "values": {"migration barrier, eV": {"r²SCAN": 1.01, "PBEsol": 0.93, "RPBE": 0.91, "optB86b-vdW": 0.88}, "solution energy, eV": {"r²SCAN": 4.99, "PBEsol": 5.11, "RPBE": 4.84, "optB86b-vdW": 4.82}, "highest saddle over the guest's own element, eV": {"r²SCAN": 6.0, "PBEsol": 6.04, "RPBE": 5.75, "optB86b-vdW": 5.7}, "directions": "That barrier is for travel within the (0 0 1) plane or any equivalent.", "migration barrier in all three dimensions (an upper bound), eV": {"r²SCAN": 3.46, "PBEsol": 3.41, "RPBE": 3.2, "optB86b-vdW": 3.17}, "agreement": "r²SCAN, PBEsol, RPBE and optB86b-vdW put the migration barrier from 0.88 to 1.01 eV, a spread of 13% of r²SCAN's value."}, "rates": {"about": "Each is log₁₀ of a rate in s⁻¹, as ν exp(−E/kT) with that functional's energy. ν is 6.9 THz, the frequency in a sine-shaped well of the limiting hop's r²SCAN height, length and mass. That leaves out the entropy and the number of equivalent hops, which can add two or more decades, and an error of 0.1 eV is 0.75 decades at 400 °C.", "one interstitial's passages over the highest saddle": {"100 °C": {"r²SCAN": -0.8, "PBEsol": 0.3, "RPBE": 0.5, "optB86b-vdW": 1.0}, "400 °C": {"r²SCAN": 5.3, "PBEsol": 5.9, "RPBE": 6.0, "optB86b-vdW": 6.3}, "800 °C": {"r²SCAN": 8.1, "PBEsol": 8.5, "RPBE": 8.5, "optB86b-vdW": 8.7}}}, "the lowest form, in r²SCAN": {"form": "The guest is on a site of Si, 0.1 Å from its centre. An atom of Si (3.7 Å from the guest) lies off the sites, 2.18 Å from an atom of Si.", "guest's nearest atoms' distances, Å": {"Si": [2.5, 2.56, 2.58, 2.63, 2.68, 3.13, 3.13], "Mo": [2.58, 2.65, 2.66, 2.69, 2.71]}, "guest's moment, μB": 0.0, "relaxation volume, Å³": 20.9, "atoms around the guest (x y z from it, Å)": "Si -1.69 -1.19 1.40; Si -0.07 -0.05 -2.55; Mo 1.56 1.58 -1.31; Si 1.54 1.57 1.35; Si 1.57 -1.60 1.38; Mo 1.59 -1.65 -1.33; Mo -1.71 1.56 -1.30; Si -1.68 1.60 1.35; Mo -0.05 -0.02 2.69; Mo -1.71 -1.68 -1.27; Si 3.13 -0.04 0.00; Si -0.07 3.13 0.00; Si 0.38 -3.23 -0.05; Si -3.33 0.00 -0.03"}, "the highest saddle, in r²SCAN": {"on a hop in which": "an atom of Si moves 1.35 Å and the guest moves 1.31 Å", "guest's nearest atoms' distances, Å": {"Si": [2.22, 2.22, 2.26, 2.26], "Mo": [2.48, 2.48, 2.55, 2.77]}, "guest's Bader charge, e": 1.95, "guest's Bader volume, Å³": 4.6, "guest's moment, μB": 0.0, "relaxation volume, Å³": 22.1, "atoms around the guest (x y z from it, Å)": "Si -0.26 2.00 -0.92; Si -0.26 -2.00 -0.92; Si 2.24 0.00 0.30; Si -2.20 0.00 0.55; Mo -0.26 1.67 1.81; Mo -0.26 -1.67 1.81; Mo 1.42 0.00 -2.12; Mo -1.81 0.00 -2.09; Si 1.36 0.00 3.00"}, "path": {"about": "Energies here are r²SCAN's with the quicker settings, over form A, which is the lowest with the final ones. These hops can be repeated without end, and each round advances the guest by 3.2 Å along [1 0 0] on average.", "forms": {"A": {"energy, eV": 0.0, "form": "The guest is on a site of Si, 0.1 Å from its centre. An atom of Si (3.7 Å from the guest) lies off the sites, 2.18 Å from an atom of Si."}, "B": {"energy, eV": 0.04, "form": "The guest is on a site of Si, 0.49 Å from its centre. An atom of Si (2.2 Å from the guest) lies off the sites, 2.18 Å from an atom of Si."}, "C": {"energy, eV": 0.9, "form": "The guest lies off the sites, 1.73 Å from the nearest."}}, "hops": [{"from": "B", "to": "C", "in which": "an atom of Si moves 1.35 Å and the guest moves 1.31 Å", "top, eV": 1.01}, {"from": "C", "to": "B", "in which": "an atom of Si moves 1.35 Å and the guest moves 1.31 Å", "top, eV": 1.01}, {"from": "B", "to": "A", "in which": "an atom of Si moves 1.34 Å and an atom of Si moves 1.34 Å", "top, eV": 0.38}, {"from": "A", "to": "A", "in which": "an atom of Si moves 1.35 Å and an atom of Si moves 1.35 Å", "top, eV": 0.39}, {"from": "A", "to": "B", "in which": "an atom of Si moves 1.34 Å and an atom of Si moves 1.34 Å", "top, eV": 0.38}]}, "run_times": ["r²SCAN relaxation of the perfect supercell, in our DFT code (192 atoms): 129 s on 16 vCPUs (AMD EPYC).", "r²SCAN single points at the full cutoff, on the fine mesh with a search for lower electronic states, and on the coarse mesh, in our DFT code, 5 runs (192 to 193 atoms): 718 to 1,083 s each on 32 vCPUs (AMD EPYC).", "single points in PBEsol, RPBE, optB86b-vdW, in our DFT code, 2 runs (192 to 193 atoms): 216 to 1,637 s each on 8 vCPUs (AMD EPYC).", "relaxations of a reference crystal or molecule in each functional, in our DFT code, 8 runs (1 to 8 atoms): 5 to 59 s each on 8 vCPUs (AMD EPYC).", "a search for forms and paths with the learned potential PET-OMat-S 1.0, which only proposes structures (193 atoms): 1,379 s on 8 vCPUs (AMD EPYC).", "a stretch of the search for the lowest path, which is many r²SCAN relaxations and elastic bands, in our DFT code, 3 runs (193 atoms): 3 to 2,974 s each on 16 vCPUs (AMD EPYC)."]}